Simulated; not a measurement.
{"subject": "Segregation of O to the Σ3 (111)[1-10] symmetric tilt boundary of Al (fcc)", "series": ["Guests at the Σ3 (111)[1-10] symmetric tilt boundary of Al (fcc), in which the guest changes", "O at the grain boundaries of Al (fcc), in which the boundary changes", "O at the Σ3 (111)[1-10] symmetric tilt boundary of fcc metals, in which the host changes"], "method": "Plane-wave PAW r²SCAN, at a cutoff of 540 eV, with no spin–orbit coupling, zero-point energy or entropy. The periodic cell has 144 sites and one guest for every 0.83 nm² of the boundary, 9.8 Å from its images. Its size is fixed, and its second boundary, whose atoms are held, is 13.9 Å away. The learned potential PET-MAD proposed forms at the boundary from 33 starts. r²SCAN relaxed 6 of those forms, mostly the likeliest to be lowest. The perfect crystal, in a cell of 256 sites, was searched likewise. The starts had the guest both on sites and in holes, and an atom that it replaces goes to the perfect crystal. A guest beside a vacancy wasn't tried, and a large one may lie lower there. Relaxations ran to 0.015 eV/Å, looser than the program's default, on 6 k-points with a Gaussian smearing of 0.25 eV. Each energy is a single point on 24 k-points, at a smearing of 0.15 eV, with a search for lower electronic states, extrapolated to no smearing. In those the program solves a few k-points and interpolates to the rest, which isn't its default, and the search's trials take a coarser mesh. The other cells' meshes are about as dense. The other methods are such single points on r²SCAN's lowest structures, scaled to their own volume of Al: PBEsol (510 eV, lengths × 1.0048) and RPBE (510 eV, lengths × 1.0177). Neighbours are an element's atoms up to 1.25 times as far as its nearest. A Bader charge is left out where the program warned that the basins are ill-defined. A segregation energy is a form's energy less that of the guest's lowest form in the perfect crystal, so a negative one means that the boundary binds it. Whether the guest would dissolve or precipitate isn't tested.", "known_errors": "In our tests on 14 cases in metals, twice the area moved the lowest segregation energy by 0.04 eV on average (6% of the mean size, and at most 0.20 eV), and the change in the work of separation by 0.05 eV on average (5% of the mean size, and at most 0.39 eV). Harder searches on other potentials found a form over 0.05 eV lower, in the bulk or at the boundary, in none of 40 random cases, and on the faces in 1 of 40.", "lab_check": "This sort missed its lab check, of segregation energies in metals. Differences between guests' enthalpies in one metal were off by 0.43 eV, or 139% of their measured size. The median of three of our higher-energy boundaries stood for a polycrystal. Ours is the lowest site's energy at 0 K, while a measurement is made hot, and averages over many sites.", "clean_boundary": {"method": "r²SCAN", "crystal": "fcc", "sigma": 3, "disorientation_deg": 60.0, "energy_J_m2": 0.067, "excess_volume_A": 0.03, "work_of_separation_J_m2": 1.82, "roomiest_hole_radius_A": 2.0, "roomiest_hole_radius_in_the_bulk_A": 2.0, "repeat_in_coincidence_cells": 1, "found_by": "A search of 4,520 trials on interatomic potentials, ranked by the learned PET-MAD, varied the grains' slide, the boundary's number of atoms and its repeat, at the crystal's composition. r²SCAN relaxed the lowest candidates, and this is the lowest of those that ended soundly, or the simplest that ties with it."}, "in_the_perfect_crystal": [{"form": "interstitial", "r²SCAN": {"nearest_site_of_the_clean_cell_A": 1.73, "guest_to_neighbours_A": {"Al": [1.87, 1.87, 1.87, 1.87]}, "guest_Voronoi_volume_A3": 10.2, "largest_move_of_the_host_A": 0.14, "guest_Bader_charge_e": -1.93}}, {"form": "off its site, with one Al site left empty 1.8 Å away", "r²SCAN": {"site_without_the_guest": {"neighbours": "12 Al at a mean 2.82 Å", "Voronoi_volume_A3": 15.9}, "guest_off_that_site_A": 1.75, "guest_to_neighbours_A": {"Al": [1.8, 1.8, 1.8]}, "guest_Voronoi_volume_A3": 13.9, "largest_move_of_the_host_A": 0.1, "guest_Bader_charge_e": -1.83, "above_the_lowest_eV": 0.57}}], "at_the_boundary": [{"form": "interstitial, 1.7 Å from the plane", "such_places_per_nm2": 28.94, "r²SCAN": {"nearest_site_of_the_clean_cell_A": 1.71, "guest_to_neighbours_A": {"Al": [1.87, 1.87, 1.87, 1.87]}, "guest_Voronoi_volume_A3": 10.2, "largest_move_of_the_host_A": 0.16, "guest_Bader_charge_e": -1.93, "segregation_energy_eV": -0.01}}, {"form": "interstitial, 4.0 Å from the plane", "such_places_per_nm2": 28.94, "r²SCAN": {"nearest_site_of_the_clean_cell_A": 1.72, "guest_to_neighbours_A": {"Al": [1.86, 1.86, 1.86, 1.87]}, "guest_Voronoi_volume_A3": 10.1, "largest_move_of_the_host_A": 0.15, "guest_Bader_charge_e": -1.93, "segregation_energy_eV": 0.01}}, {"form": "interstitial, 2.9 Å from the plane", "such_places_per_nm2": 28.94, "r²SCAN": {"nearest_site_of_the_clean_cell_A": 1.72, "guest_to_neighbours_A": {"Al": [1.86, 1.87, 1.87, 1.87]}, "guest_Voronoi_volume_A3": 10.1, "largest_move_of_the_host_A": 0.15, "guest_Bader_charge_e": -1.93, "segregation_energy_eV": 0.01}}, {"form": "interstitial, 0.5 Å from the plane", "such_places_per_nm2": 28.94, "r²SCAN": {"nearest_site_of_the_clean_cell_A": 1.69, "guest_to_neighbours_A": {"Al": [1.86, 1.87, 1.87, 1.93]}, "guest_Voronoi_volume_A3": 10.1, "largest_move_of_the_host_A": 0.18, "guest_Bader_charge_e": -1.94, "segregation_energy_eV": 0.15}}, {"form": "off its site, 1.7 Å from the plane, with one Al site left empty 1.8 Å away", "such_places_per_nm2": 28.94, "r²SCAN": {"site_without_the_guest": {"neighbours": "12 Al at a mean 2.82 Å", "Voronoi_volume_A3": 16.0}, "guest_off_that_site_A": 1.78, "guest_to_neighbours_A": {"Al": [1.8, 1.8, 1.8]}, "guest_Voronoi_volume_A3": 13.9, "largest_move_of_the_host_A": 0.1, "segregation_energy_eV": 0.53}}, {"form": "off its site, 0.4 Å from the plane, with one Al site left empty 1.8 Å away", "such_places_per_nm2": 14.47, "r²SCAN": {"site_without_the_guest": {"neighbours": "12 Al at a mean 2.83 Å", "Voronoi_volume_A3": 16.1}, "guest_off_that_site_A": 1.75, "guest_to_neighbours_A": {"Al": [1.8, 1.8, 1.84]}, "guest_Voronoi_volume_A3": 14.0, "largest_move_of_the_host_A": 0.14, "segregation_energy_eV": 0.63}}], "lowest_form": {"segregation_energy_eV": {"r²SCAN": -0.01, "PBEsol": -0.01, "RPBE": -0.01}, "agreement": "In r²SCAN, PBEsol and RPBE the value is within 0.05 eV of zero."}, "cohesion": {"method": "The cell is parted at the weakest cut that was found for the clean boundary (others may be as weak) by 13 Å of vacuum, with a dipole correction, and relaxed. The change in the work of separation is the guest's energy on the faces less that in its lowest form at the boundary (Rice and Wang's measure), so a positive one strengthens it and a negative one embrittles it. This is ideal brittle parting, with no plasticity, and it matters only as far as the guest gathers there. r²SCAN relaxed 2 of the potential's forms on the faces.", "lab_check": "This sort passed its lab check, of the sign of a guest's effect on cohesion in metals. Most of those measurements are loose, and the size of the change is unchecked.", "with_the_guest_in_its_lowest_form_on_or_just_under_either_face": {"form": "added, 0.7 Å beyond the outermost plane of a face", "r²SCAN": {"guest_to_neighbours_A": {"Al": [1.84, 1.84, 1.84]}, "largest_move_of_the_host_A": 0.2, "guest_Bader_charge_e": -1.83, "change_in_work_function_eV": -0.03, "segregation_energy_eV": -0.89}, "change_in_work_of_separation_eV_per_guest": {"r²SCAN": -0.88, "PBEsol": -0.74, "RPBE": -0.84}, "at_this_coverage": {"r²SCAN": {"J_m2": -0.17, "percent_of_the_clean_work": -9.3}}, "agreement": "The methods agree on the sign. In r²SCAN, PBEsol and RPBE it lowers the work of separation of the boundary. They span 0.14 eV, or 16% of the largest."}, "with_the_guest_left_where_that_cut_finds_it": "the same form"}, "structure": {"about": "The lowest form at the boundary, relaxed in r²SCAN, in Å, from the guest outwards. The boundary is normal to z.", "cell": [[8.474, 4.892, 0.0], [-8.474, 4.892, 0.0], [0.0, 0.0, 27.727]], "atoms": "O 0.00 0.00 0.00; Al 0.01 0.00 1.87; Al 1.52 0.88 -0.64; Al 0.00 -1.75 -0.65; Al -1.52 0.87 -0.65; Al -2.83 -1.63 -0.62; Al 0.00 3.27 -0.62; Al 2.83 -1.64 -0.62; Al -1.42 2.46 1.74; Al 1.43 -2.46 1.74; Al -1.42 -2.46 1.74; Al -2.84 0.00 1.74; Al 1.42 2.46 1.74; Al 2.85 0.00 1.74; Al -0.01 1.64 -2.93; Al 1.42 -0.83 -2.93; Al -1.43 -0.82 -2.93; Al -4.26 0.83 -0.61; Al 4.26 0.83 -0.61; Al 2.84 1.64 -2.94; Al -1.42 0.82 4.09; Al 0.00 -1.64 4.09; Al 1.43 0.82 4.09; Al -2.85 1.64 -2.94; Al -0.01 -3.29 -2.94; Al -4.23 -2.44 1.73; Al 0.00 4.89 1.73; Al 4.23 -2.44 1.73; Al 1.41 4.07 -2.92; Al 4.23 -0.81 -2.92; Al 0.00 3.27 4.06; Al 2.83 -1.63 4.06; Al -4.24 -0.81 -2.92; Al -2.83 -1.64 4.06; Al -0.01 0.00 -5.22; Al -5.63 -1.61 -0.61; Al 5.63 -1.61 -0.61; Al -5.65 0.00 1.73; Al 5.65 0.00 1.73; Al -4.23 0.81 4.06; Al -1.41 -4.07 4.06; Al 2.82 3.26 4.06; Al -2.82 3.26 4.05; Al 4.24 0.82 4.06; Al 1.41 -4.08 4.05; Al 1.41 2.44 -5.23; Al 2.82 0.00 -5.23; Al -1.42 2.44 -5.23; Al 1.41 -2.45 -5.23; Al -2.83 0.00 -5.23; Al -1.42 -2.45 -5.23; Al 5.65 1.63 -2.92; Al 0.00 1.63 6.37; Al -1.42 -0.82 6.36; Al 1.41 -0.82 6.37; Al -5.66 1.62 -2.92; Al 7.06 0.79 -0.61; Al -7.06 0.79 -0.61; Al 2.83 1.63 6.36; Al -2.83 1.63 6.37; Al 0.00 -3.27 6.37; Al -0.01 4.88 -5.24; Al 4.23 -2.45 -5.24; Al 4.24 2.45 -5.23; Al 7.05 -0.82 -2.92; Al 1.41 4.08 6.36; Al 4.23 -0.82 6.36; Al -1.42 4.07 6.36; Al -4.24 -0.82 6.36; Al 5.65 0.00 -5.23; Al -5.65 0.00 -5.23; Al 1.41 0.81 -7.53; Al -1.42 0.81 -7.53; Al -0.01 -1.63 -7.53; Al 0.00 3.26 -7.54; Al 2.82 -1.63 -7.54; Al -2.83 -1.63 -7.54; Al 5.65 1.63 6.36; Al -0.01 0.00 8.66; Al -5.65 1.63 6.36; Al 2.82 3.26 -7.54; Al 4.23 0.81 -7.54; Al -4.24 0.81 -7.54; Al 1.41 2.44 8.66; Al 2.82 0.00 8.66; Al -1.42 2.44 8.66; Al 1.41 -2.45 8.66; Al -1.42 -2.45 8.66; Al -2.83 0.00 8.66; Al 5.64 -1.63 -7.54; Al 4.23 2.44 8.66; Al 0.00 4.89 8.66; Al 4.23 -2.45 8.66; Al -0.01 1.62 -9.83; Al 1.40 -0.82 -9.83; Al -1.42 -0.82 -9.83; Al 5.65 0.00 8.66; Al -5.65 0.00 8.66; Al 2.81 1.62 -9.83; Al 7.06 0.81 -7.54; Al -2.83 1.62 -9.83; Al -0.01 -3.27 -9.83; Al -7.07 0.81 -7.54; Al 1.40 4.07 -9.83; Al 4.22 -0.82 -9.83; Al -1.42 4.07 -9.83; Al 2.81 -3.27 -9.83; Al -4.25 -0.82 -9.83; Al 1.41 0.81 10.96; Al -1.42 0.81 10.96; Al -0.01 -1.64 10.96; Al -0.01 3.26 10.97; Al 2.82 -1.64 10.97; Al -2.83 -1.63 10.97; Al 5.64 1.62 -9.83; Al 2.82 3.25 10.97; Al 4.23 0.81 10.97; Al -4.24 0.81 10.97; Al -0.01 -0.01 -12.15; Al 5.64 -1.64 10.97; Al 1.40 2.44 -12.15; Al 2.81 -0.01 -12.15; Al -1.43 2.44 -12.15; Al 1.40 -2.45 -12.15; Al -1.43 -2.45 -12.15; Al -2.84 -0.01 -12.15; Al 7.05 0.81 10.97; Al -7.07 0.81 10.97; Al 4.22 2.44 -12.15; Al -4.25 2.44 -12.15; Al -0.01 1.62 13.26; Al 1.40 -0.82 13.26; Al -1.42 -0.82 13.26; Al 5.64 -0.01 -12.15; Al -5.66 -0.01 -12.15; Al 2.81 1.62 13.26; Al -2.84 1.62 13.26; Al -0.01 -3.27 13.26; Al 1.40 4.07 13.26; Al 4.23 -0.82 13.26; Al -4.25 -0.82 13.26; Al 5.64 1.62 13.26; Al -5.66 1.62 13.26; Al 8.46 -0.01 -12.15; Al 7.05 -0.82 13.26"}, "run_times": ["relaxations with the learned potential PET-MAD, which propose the guest's sites, 4 runs (144 to 256 atoms): 98 to 221 s each on 16 vCPUs (AMD EPYC, Intel Xeon).", "r²SCAN relaxation, 15 runs (144 to 257 atoms): 62 to 452 s each on 8 vCPUs (AMD EPYC, Intel Xeon).", "r²SCAN single point, with a search for lower electronic states, in the DFT code, 3 runs (256 to 257 atoms): 139 to 242 s each on 32 vCPUs (AMD EPYC, Intel Xeon).", "PBEsol stresses of the perfect crystal, for its lattice, in the DFT code (1 atoms): 4 s on 16 vCPUs (AMD EPYC).", "PBEsol single point, with a search for lower electronic states, in the DFT code, 5 runs (144 to 257 atoms): 13 to 25 s each on one H100.", "PBEsol single point, with a search for lower electronic states, in the DFT code (256 atoms): 109 s on 32 vCPUs (AMD EPYC).", "RPBE stresses of the perfect crystal, for its lattice, in the DFT code (1 atoms): 4 s on 16 vCPUs (AMD EPYC).", "RPBE single point, with a search for lower electronic states, in the DFT code, 5 runs (144 to 257 atoms): 14 to 21 s each on one H100.", "RPBE single point, with a search for lower electronic states, in the DFT code (256 atoms): 104 s on 32 vCPUs (AMD EPYC).", "r²SCAN single point, with a search for lower electronic states, in the DFT code, 7 runs (144 to 145 atoms): 218 to 352 s each on 16 vCPUs (AMD EPYC, Intel Xeon).", "r²SCAN single point, with a search for lower electronic states, in the DFT code, 2 runs (144 to 145 atoms): 25 to 30 s each on one H100."]}